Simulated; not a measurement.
{"film": "amorphous InGaZnO₄ (cooled at 3 K/ps)", "defect": "one added F", "series": "Added F atoms in amorphous InGaZnO₄ (cooled at 3 K/ps), from site to site", "method": "Plane-wave PAW DFT in our DFT code, at the one k-point (¼, ¼, ¼) and at the film's own fixed lattice. r²SCAN found the structures, with the middle of a smooth cutoff at 330 eV in the searches and then at 540 eV. HSE06, DD-PBE0 and HISS are single points at those structures, at 510 eV. DD-PBE0 has 1/ε∞ = 0.275 of exact exchange, by the film's calculated ε∞, and HISS is a double range-separated hybrid. An even number of electrons was relaxed without spin, and then tested for a lower magnetic state in r²SCAN, but not in the hybrids. \"HSE06, relaxed\" is no single point, but has each structure converged again in HSE06. At each charge DFT relaxed starting structures about the site. Where a first round of those gave a form of the wanted sort, with an even number of electrons, a learned potential proposed more. The lowest form of that sort was taken, which needn't be the lowest in the cell. Where hops were searched, it then settled, step by step, into any lower minimum that it reaches with its charge kept, either over less than 0.2 eV or, if that minimum is no hop away, by a way no higher than its lowest hop. The film wasn't annealed about it. Only the ion F⁻ was searched, between the film's atoms or in the place of an O that it pushes out. The first starts lay within about 3.5 Å of the chosen O, and were followed wherever they relaxed to. A hop moves the defect by over 1.5 Å, or changes which anions are bonded to each other. It keeps its charge all the way, and in r²SCAN has a barrier back of at least 0.15 eV. Ways on which the charge leaves for a band weren't aimed at, and don't count. A move of under 2.5 Å counts only if the ion both loses a metal and gains one. Changing places with an O was hardly searched. A hop may only cross the void that it's in, and leaving that can take several times as much, so the lowest doesn't show how mobile it is. A hop's barrier is r²SCAN's highest saddle over the start, with no zero-point energy or correction for images. Where it has several, those within 0.1 eV of that one were tested too, and some lower ones, as where its prefactor is large. Its rate adds the waiting time over any of them that lengthens the wait by a quarter or more in some method. An untested one may still be the slowest. A rate is along that one way, and counts no time in any minimum but the start. A hop's end may fall further. A single hop may be undone, so these aren't the activation energies of diffusion. Climbing-image nudged elastic bands (NEBs) ran towards the likeliest neighbouring minima. A saddle was sought at each hump, and any that converged was relaxed down both sides, until saddles, or NEBs with no hump, joined the two ends, or a few rounds had run. The lowest hops found are given, with each sort of end in turn. Rates are from harmonic transition-state theory with quantum modes and no thermal expansion, times Skodje and Truhlar's tunnelling factor for a parabolic barrier. A prefactor is one saddle's rate divided by exp(−barrier/kT), so it includes the zero-point energy, which the barrier leaves out. Every method's rate has r²SCAN's prefactor, in which any other mode within 15 cm⁻¹ of zero counts as 15. The modes are the whole cell's, at the lower cutoff. Structures and charges are r²SCAN's. A way that was still unjoined after a few rounds of NEBs was dropped, unless those put it under every joined hop, in which case more were run. In, Ga and Zn count as bonded to O, F or N within 2.65, 2.35 and 2.5 Å, and to Cl within 0.35 more. Two anions are bonded within 2.1 Å, or 2.3 with Cl. A metal's count of O leaves out an added O₂. Its bond to O is broken or made if it passes that length by 0.15 Å on both sides.", "film's_making": "The film is modelled by 8 cubic, periodic and stoichiometric cells of 168 atoms, with no surface and no hydrogen of their own. A learned potential cooled each from a melt, at 3 K/ps from 1,900 to 700 K, at no pressure. r²SCAN relaxed the cells to zero pressure, though a cube keeps a shear stress of about 1 GPa, and aged them: it put a vacancy (neutral, and +2) or a proton at each O, or a hydride beside each metal atom, relaxed, undid that and relaxed again, and kept any form that was over 0.04 eV lower with no O–O or metal–metal bond. A wider search can still find lower ones. A sputtered or ALD film isn't made so, and its structure may differ.", "known_errors": "At 14 sites of seven such defects in two compositions, r²SCAN's search was repeated with about twice the starts and paths. Two, of F and Cl in an O's place, found lower starts and hadn't ended. Of the others' 14 lowest barriers, eight stayed within 0.05 eV, and six fell, by 3 to 23%, so a lower hop is often missed. Converged again in cells four times as large, in r²SCAN at the lower cutoff, 13 barriers moved by 0.06 eV (root mean square; 4% of their mean), and one of them by about 20%. Another, which moves 26 atoms, didn't converge there. At the same structures, 94 r²SCAN barriers, none of them O₂'s, differed in VASP by 0.05 eV (root mean square; 4% of their mean), and the oxide ion's by 9%. Against the RPA at the same structures, 131 barriers of F, Cl, N₂ and the oxide ion differed by 8% in r²SCAN, 4% in HSE06, 5% in DD-PBE0 and 14% in HISS (root mean squares, over their mean of 1.3 eV). These defects' prefactors weren't tested, and nor was the harmonic approximation.", "lab_check": "We know of no measured barrier or rate that is surely this defect's, so these values are unchecked.", "cell": {"atoms": "In24 Ga24 Zn24 O96", "side_Å": 12.86, "film's_density_g/cm³": 5.88}, "site": "cell 1, site 120, an O that was chosen at random, apart from its cell's others", "charges": [{"charge": "−1", "start": {"it_is": "a fluoride ion", "its_anions": [{"atom": "F", "its_metals_(and_how_many_O_each_has)": "In at 2.15 Å (5 O), In at 2.24 Å (6 O), In at 2.29 Å (5 O)", "Bader_charge_e": -0.8}]}, "search": "21 relaxations at neighbouring places, 19 NEBs and 16 saddles, some of which may be the same", "hops": [{"hop": "F moves to another place", "its_move_Å": 2.9, "its_metals": {"kept": "none", "lost": "In3", "gained": "InGa2"}, "saddles_on_the_way": 1, "film's_change": {"furthest_move": "F by 2.90 Å", "move_over_0.5_Å": "1 F and 6 O", "bonds_broken": "4 In–O, 1 Ga–O and 2 Zn–O", "bonds_made": "1 In–O and 2 Ga–O"}, "saddle": {"its_unstable_mode_moves_most": "F", "its_anions": [{"atom": "F", "its_metals_(and_how_many_O_each_has)": "Ga at 2.13 Å (4 O), In at 2.27 Å (5 O)", "Bader_charge_e": -0.82}], "atoms_within_3.5_Å_of_the_moving_F_xyz": "F 0.00 0.00 0.00; Ga 0.01 1.44 1.58; In 1.25 -1.14 1.52; O 1.87 0.95 1.24; Ga 2.02 1.38 -0.59; O -1.72 1.78 0.92; O -2.42 -0.98 -0.89; O 0.46 -2.02 -1.87; O 0.14 0.06 2.84; In 0.04 -0.30 -2.92; O 1.67 0.84 -2.31; O 0.38 -2.95 0.81; In -1.18 -2.80 -0.88; In -2.48 1.80 -1.03; In -3.05 -0.95 1.05; O 1.40 3.09 -0.32; O -1.33 1.37 -2.91", "imaginary_wavenumber_cm⁻¹": 89}, "end": {"it_is": "a fluoride ion", "its_anions": [{"atom": "F", "its_metals_(and_how_many_O_each_has)": "Ga at 2.05 Å (4 O), Ga at 2.13 Å (4 O), In at 2.32 Å (6 O)", "Bader_charge_e": -0.82}]}, "end_over_the_start_eV": {"r²SCAN": 0.8, "HSE06": 0.8, "DD-PBE0": 0.83, "HISS": 0.95}, "barrier_eV": {"r²SCAN": 1.11, "HSE06": 1.07, "DD-PBE0": 1.09, "HISS": 1.19, "HSE06, relaxed": 1.06}, "barrier's_range_across_methods": {"eV": 0.13, "percent_of_their_mean": 12}, "zero-point_change_eV": -0.03, "rates": {"100 °C": {"prefactor_THz": 22.0, "log10_of_the_rate_per_second": {"r²SCAN": -1.7, "HSE06": -1.1, "DD-PBE0": -1.4, "HISS": -2.7, "HSE06, relaxed": -0.9}, "range_in_decades": 1.8}, "250 °C": {"prefactor_THz": 20.0, "log10_of_the_rate_per_second": {"r²SCAN": 2.6, "HSE06": 3.0, "DD-PBE0": 2.7, "HISS": 1.8, "HSE06, relaxed": 3.1}, "range_in_decades": 1.3}, "400 °C": {"prefactor_THz": 18.0, "log10_of_the_rate_per_second": {"r²SCAN": 4.9, "HSE06": 5.2, "DD-PBE0": 5.1, "HISS": 4.4, "HSE06, relaxed": 5.4}, "range_in_decades": 1.0}}, "notes": ["At the end, relaxing in HSE06 led to another structure, with a move of 1.1 Å, so that has no value."]}, {"hop": "F moves to another place", "its_move_Å": 2.73, "its_metals": {"kept": "In2", "lost": "In", "gained": "In"}, "saddles_on_the_way": 2, "film's_change": {"furthest_move": "F by 2.73 Å", "move_over_0.5_Å": "1 F, 1 O and 1 In", "bonds_broken": "2 In–O and 1 Zn–O", "bonds_made": "1 In–O"}, "saddle": {"its_unstable_mode_moves_most": "F", "its_anions": [{"atom": "F", "its_metals_(and_how_many_O_each_has)": "In at 2.03 Å (4 O), In at 2.07 Å (5 O)", "Bader_charge_e": -0.79}], "atoms_within_3.5_Å_of_the_moving_F_xyz": "F 0.00 0.00 0.00; In -0.48 1.79 0.81; In 1.25 -1.46 -0.78; O 0.09 -2.17 1.05; O 0.43 2.17 -1.10; Ga -1.53 -1.56 1.60; O -2.51 -0.14 1.08; O -0.36 -1.79 -2.18; O -0.40 1.15 2.82; O 2.53 -0.26 -1.91; O 2.73 -1.47 0.77; O -2.39 2.24 -0.04", "imaginary_wavenumber_cm⁻¹": 112}, "end": {"it_is": "a fluoride ion", "its_anions": [{"atom": "F", "its_metals_(and_how_many_O_each_has)": "In at 2.19 Å (5 O), In at 2.30 Å (5 O), In at 2.56 Å (5 O)", "Bader_charge_e": -0.8}]}, "end_over_the_start_eV": {"r²SCAN": 1.16, "HSE06": 1.14, "DD-PBE0": 1.16, "HISS": 1.22}, "barrier_eV": {"r²SCAN": 1.38, "HSE06": 1.24, "DD-PBE0": 1.24, "HISS": 1.21, "HSE06, relaxed": 1.24}, "barrier's_range_across_methods": {"eV": 0.18, "percent_of_their_mean": 14}, "zero-point_change_eV": 0.03, "rates": {"100 °C": {"prefactor_THz": 1.7, "log10_of_the_rate_per_second": {"r²SCAN": -6.5, "HSE06": -4.6, "DD-PBE0": -4.6, "HISS": -4.1, "HSE06, relaxed": -4.5}, "range_in_decades": 2.4}, "250 °C": {"prefactor_THz": 2.0, "log10_of_the_rate_per_second": {"r²SCAN": -1.0, "HSE06": 0.3, "DD-PBE0": 0.3, "HISS": 0.7, "HSE06, relaxed": 0.4}, "range_in_decades": 1.7}, "400 °C": {"prefactor_THz": 2.2, "log10_of_the_rate_per_second": {"r²SCAN": 2.0, "HSE06": 3.0, "DD-PBE0": 3.0, "HISS": 3.3, "HSE06, relaxed": 3.1}, "range_in_decades": 1.3}}, "notes": ["At the end, relaxing in HSE06 led to another structure, with a move of 0.5 Å, so that has no value.", "In HISS there is little or no barrier back, so the end wouldn't last."]}], "barriers_of_the_other_hops_that_were_found,_in_r²SCAN_at_the_lower_cutoff_eV": [1.46, 1.49, 1.89]}], "note_on_the_runs": "A run of rough relaxations has up to four, with the time of all and the steps of the longest.", "run_times": ["rough r²SCAN relaxations of a search, in our DFT code, 6 runs (169 atoms): 132 to 1,025 s each on 4 vCPUs (AMD EPYC, Intel Xeon).", "rough r²SCAN bands, with their saddles and descents, in our DFT code, 19 runs (169 atoms): 444 to 5,678 s each on 4 vCPUs (AMD EPYC, Intel Xeon).", "r²SCAN saddle search and single point, in our DFT code, 2 runs (169 atoms): 265 to 389 s each on 8 vCPUs (Intel Xeon).", "single points in HSE06, DD-PBE0, HISS, with the search for lower states, in our DFT code, 4 runs (169 atoms): 40 to 74 s each on one H100.", "HSE06 saddle search and single point, in our DFT code, 2 runs (169 atoms): 28 to 36 s each on one H100.", "r²SCAN relaxation and single point, in our DFT code, 2 runs (169 atoms): 499 to 514 s each on 8 vCPUs (Intel Xeon).", "HSE06 relaxation and single point, in our DFT code, 2 runs (169 atoms): 29 to 33 s each on one H100.", "the whole cell's rough r²SCAN force constants, by finite differences, in our DFT code, 3 runs (169 atoms): 208 to 283 s each on one H100."]}